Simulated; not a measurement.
{"material": "Fddd TiSi₂(111) on P4₂/mnm ZnSb₂O₆(100)", "family": "metals on semiconductors and insulators", "design": {"substrate": "ZnSb2O6", "film": "TiSi2", "fit": 1}, "method": "One abrupt interface between two stoichiometric slabs in vacuum, at 0 K, with the film strained to the substrate. Indices are on the axes of each space group's standard setting. Each crystal was relaxed beforehand in r²SCAN+rVV10 in VASP. The learned potential PET-MAD ranked its faces and endings, and with D3 chose the arrangement, and but for magnetic metals and some other magnets set the film's thinning and inner displacements and each slab's far face, which DFT holds as they are. r²SCAN+rVV10 in our DFT code (PAW, 480 eV, dipole correction) relaxed up to 6 Å on each side of the interface, and the same atoms of each slab alone, for up to three pairs of endings. The values are those of the pair with the highest work of separation less the cost of its two cuts, which is the potential's less what the bare slabs gain in DFT. Band edges are those of the unstrained bulk crystals in HSE06, plus any spin–orbit shift from r²SCAN in VASP, lined up by the atoms' potentials in each slab's middle, and followed to the interface along any field there.", "check_against_measurements": {"summary": "The barriers were compared with published measurements on 249 pairs, whatever face was measured and with a pair's two barriers related by its measured gap, and were 0.45 eV off for electrons and 0.53 for holes (root mean square), with the largest misses on wide gaps. Their differences between two substrates under one metal beat predicting none, though for electrons only narrowly without the gaps of over 5 eV, but those between two metals on one substrate didn't: they were 0.44 eV off against 0.38, though 70% of those measured at 0.2 eV or more had the right sign. The works were compared with those of 62 pairs, mostly from liquid drops on ceramics or glass and then raised by 28% (the median by which the solid metals' calculated surface energies exceed their liquids' measured surface tensions), and were 0.76 J/m² too high on average, most of all on nitrides, SiC and diamond, and their differences were worse than predicting none (1.04 against 0.54 J/m²). The dipole is unchecked. Where two metals' barriers were calculated to differ by 0.65 eV or more, the measured difference was typically a third of that, so a ranking of metals is the calculation's, and may not hold in real contacts. The 25 electron barriers that were calculated at 0.6 eV or less, with 1.5 eV or more for holes, were 0.5 eV too low on average. About a fifth of the library was added after this comparison: most of its magnets, ordered alloys and semimetals, every crystal of over 24 atoms, and those with Pr, Nd or a noble gas. Eleven electron barriers with those metals, seven of them Cr's, were then 0.77 eV off, or 0.43 without Cr on BN, which was 2.2 eV too low. Three more were stopped unfinished.", "properties": {"electron barrier": {"bar": "missed, with an error in a change of substrate of 0.63 eV, against a bar of 0.40 and 1.31 for predicting no change", "least_change_taken_as_resolved": "0.65 eV"}, "hole barrier": {"bar": "missed, with an error in a change of substrate of 0.80 eV, against a bar of 0.40 and 1.71 for predicting no change", "least_change_taken_as_resolved": "0.8 eV"}}, "failed": {"a barrier's change between two metals on one substrate": "an error of 0.44 eV, against a bar of 0.40 and 0.38 for predicting no change", "work of separation": "an error in a change of 1.04 J/m², against a bar of 0.45 and 0.54 for predicting no change"}}, "known_limit": "Against measurements of liquid metals on crystals with a gap, this method's works of separation did worse than predicting no change. They are those of ideal, clean faces, and can be many times the measured ones, above all on diamond, SiC and nitrides.", "warnings": ["Nothing tests how far the two crystals would react in time, or whether this interface could be grown. Other faces, endings or oxygen contents can give very different values."], "caution": "Some of these results are doubtful; see the notes after them.", "substrate": {"formula": "ZnSb2O6", "space_group": "P4_2/mnm", "lattice_lengths_A": [4.668, 4.668, 9.299], "face": "(100)", "cells_in_the_ending": 1, "outer_planes_before_relaxing": "O₃, ZnSb₂ at 0.9 Å, O₃ at 1.8 Å, O₃ at 2.3 Å", "on_the_relaxed_bare_face": "each element's outermost atom lies at a depth of 0.0 Å for O, 0.8 Å for Zn and 1.1 Å for Sb", "hse06_gap_eV": 2.81, "r2scan_rvv10_gap_without_spin_orbit_coupling_eV": 1.65, "spin_orbit_coupling_included": true, "bare_ionisation_energy_eV": 9.42, "bare_electron_affinity_eV": 6.6}, "film": {"formula": "TiSi2", "space_group": "Fddd", "lattice_lengths_A": [4.777, 8.226, 8.508], "face": "(111)", "cells_in_the_ending": 1, "outer_planes_before_relaxing": "Si, Si at 0.9 Å, Ti at 1.3 Å, Ti at 2.2 Å (the cut goes through a plane of Si₂, and leaves it partly filled, with Si)", "on_the_relaxed_bare_face": "each element's outermost atom lies at a depth of 0.0 Å for Si and 1.0 Å for Ti", "note": "The lattice lengths are the unstrained crystal's, and the bare levels the strained film's.", "bare_work_function_eV": 4.57}, "fit": "4 cells of TiSi₂(111) on 2 of ZnSb₂O₆(100), with [1-10] along [010], in 86.8 Å² and 240 atoms; the film is strained by −1.6% and −1.9% in the plane and +0.9% along its normal", "values": {"electron_barrier_eV": -0.52, "hole_barrier_eV": 3.34, "work_of_separation_J_per_m2": 2.5, "shortest_distance_across_A": 1.62, "interface_dipole_eV": -1.51}, "standard_errors": {"electron_barrier_eV": 0.52, "hole_barrier_eV": 0.52, "interface_dipole_eV": 0.52}, "definitions": {"electron_barrier_eV": "The substrate's conduction edge less the Fermi level.", "hole_barrier_eV": "The Fermi level less the substrate's valence edge.", "work_of_separation_J_per_m2": "The energy to part the interface into two relaxed slabs, with the film still strained.", "shortest_distance_across_A": "The shortest distance between an atom of the substrate and one of the film.", "interface_dipole_eV": "How far joining raises the film's levels against the substrate's, from where a common vacuum level puts them.", "standard_errors": "Rough allowances for tied endings, a field in a slab, charge in r²SCAN's bands or a semimetal's gap on the k-mesh. They aren't statistical, and leave out the method's own error."}, "search": ["the learned potential PET-MAD, with D3's dispersion, relaxed 32 placings, and has a work of separation of 2.80 J/m² for this one", "ZnSb₂O₆ ends, before relaxing and in one cell of its face, in O₃, ZnSb₂ at 0.9 Å, O₃ at 1.8 Å, O₃ at 2.3 Å", "TiSi₂ ends, before relaxing and in one cell of its face, in Si, Si at 0.9 Å, Ti at 1.3 Å, Ti at 2.2 Å (the cut goes through a plane of Si₂, and leaves it partly filled, with Si)"], "other_endings": [], "bonding": "shortest distance across 1.62 Å (Si–O, the film's atom first); contacts within 1.17 times their covalent radii and 0.7 Å of both atoms' shortest: Si–O 8.1 per nm² at 1.62–1.77 Å, Ti–O 5.8 per nm² at 1.97–2.34 Å", "structure": {"cell_A": [[4.668, 0.0, 0.0], [0.0, 18.598, 0.0], [0.0, 0.0, 48.0]], "symbols": "O O O Zn Sb Sb O O O O O O Zn Sb Sb O O O O O O Zn Sb Sb O O O O O O Zn Sb Sb O O O O O O Zn Sb Sb O O O O O O Zn Sb Sb O O O O O O Zn Sb Sb O O O O O O Zn Sb Sb O O O O O O Zn Sb Sb O O O O O O Zn Sb Sb O O O O O O Zn Sb Sb O O O O O O Zn Sb Sb O O O O O O Zn Sb Sb O O O O O O Zn Sb Sb O O O O O O Zn Sb Sb O O O O O O Zn Sb Sb O O O Si Si Ti Ti Si Si Si Si Ti Ti Si Si Si Si Ti Ti Si Si Si Si Ti Ti Si Si Si Si Ti Ti Si Si Si Si Ti Ti Si Si Si Si Ti Ti Si Si Si Si Ti Ti Si Si Si Si Ti Ti Si Si Si Si Ti Ti Si Si Si Si Ti Ti Si Si Si Si Ti Ti Si Si Si Si Ti Ti Si Si Si Si Ti Ti Si Si Si Si Ti Ti Si Si Si Si Ti Ti Si Si", "substrate_atoms": 144, "positions_from_the_learned_potential_A": [[2.95, 6.35, 6.87], [2.94, 2.95, 6.87], [3.11, 0.0, 7.03], [2.57, 4.65, 7.71], [2.39, 1.57, 8.02], [2.39, 7.73, 8.02], [1.29, 18.6, 8.73], [1.24, 3.0, 8.81], [1.24, 6.3, 8.81], [3.66, 7.72, 9.48], [3.67, 1.58, 9.48], [3.71, 4.65, 9.44], [0.03, 0.0, 10.37], [4.65, 6.2, 10.32], [4.65, 3.1, 10.32], [0.89, 4.65, 11.19], [0.94, 1.61, 11.24], [0.95, 7.69, 11.24], [3.27, 6.25, 11.75], [3.27, 3.05, 11.75], [3.23, 0.0, 11.79], [2.33, 4.65, 12.67], [2.33, 1.56, 12.67], [2.33, 7.74, 12.67], [1.45, 0.0, 13.55], [1.4, 3.04, 13.6], [1.4, 6.26, 13.6], [3.74, 7.69, 14.07], [3.74, 1.61, 14.07], [3.78, 4.65, 14.12], [0.0, 0.0, 15.0], [0.0, 6.21, 15.0], [0.0, 3.09, 15.0], [0.88, 4.65, 15.89], [0.93, 1.61, 15.93], [0.93, 7.69, 15.93], [3.26, 6.26, 16.41], [3.26, 3.04, 16.41], [3.22, 0.0, 16.45], [2.33, 4.65, 17.34], [2.33, 1.56, 17.34], [2.33, 7.74, 17.34], [1.45, 0.0, 18.22], [1.4, 3.04, 18.27], [1.4, 6.26, 18.27], [3.74, 7.69, 18.74], [3.74, 1.61, 18.74], [3.78, 4.65, 18.79], [0.0, 0.0, 19.67], [0.0, 6.21, 19.67], [0.0, 3.09, 19.67], [0.89, 4.65, 20.59], [0.93, 1.61, 20.65], [0.92, 7.7, 20.6], [3.29, 6.23, 21.13], [3.31, 3.06, 21.18], [3.25, 18.58, 21.2], [2.34, 4.66, 22.07], [2.36, 1.56, 22.04], [2.33, 7.73, 21.97], [1.43, 0.02, 22.93], [1.46, 3.03, 23.04], [1.37, 6.28, 22.95], [3.58, 7.7, 23.49], [3.68, 1.56, 23.58], [3.94, 4.67, 23.73], [4.61, 18.56, 24.23], [0.13, 6.31, 24.51], [0.11, 3.05, 24.51], [1.55, 4.9, 25.36], [1.74, 2.08, 27.19], [1.97, 8.69, 27.01], [2.95, 15.65, 6.87], [2.94, 12.25, 6.87], [3.11, 9.3, 7.03], [2.57, 13.95, 7.71], [2.39, 10.86, 8.02], [2.39, 17.03, 8.02], [1.29, 9.3, 8.73], [1.24, 12.3, 8.81], [1.24, 15.59, 8.81], [3.66, 17.02, 9.48], [3.67, 10.88, 9.48], [3.71, 13.95, 9.44], [0.03, 9.3, 10.37], [4.65, 15.5, 10.32], [4.65, 12.4, 10.32], [0.89, 13.95, 11.19], [0.94, 10.91, 11.24], [0.95, 16.99, 11.24], [3.27, 15.55, 11.75], [3.27, 12.35, 11.75], [3.23, 9.3, 11.79], [2.33, 13.95, 12.67], [2.33, 10.86, 12.67], [2.33, 17.04, 12.67], [1.45, 9.3, 13.55], [1.4, 12.34, 13.6], [1.4, 15.56, 13.6], [3.74, 16.99, 14.07], [3.74, 10.91, 14.07], [3.78, 13.95, 14.12], [0.0, 9.3, 15.0], [0.0, 15.51, 15.0], [0.0, 12.39, 15.0], [0.88, 13.95, 15.89], [0.93, 10.91, 15.93], [0.93, 16.99, 15.93], [3.26, 15.56, 16.41], [3.26, 12.34, 16.41], [3.22, 9.3, 16.45], [2.33, 13.95, 17.34], [2.33, 10.86, 17.34], [2.33, 17.04, 17.34], [1.45, 9.3, 18.22], [1.4, 12.34, 18.27], [1.4, 15.56, 18.27], [3.74, 16.99, 18.74], [3.74, 10.91, 18.74], [3.78, 13.95, 18.79], [0.0, 9.3, 19.67], [0.0, 15.51, 19.67], [0.0, 12.39, 19.67], [0.87, 13.96, 20.6], [0.91, 10.9, 20.6], [0.9, 17.0, 20.65], [3.27, 15.58, 21.14], [3.26, 12.35, 21.09], [3.27, 9.31, 21.16], [2.34, 13.95, 21.99], [2.31, 10.87, 21.96], [2.29, 17.04, 22.02], [1.42, 9.3, 22.82], [1.36, 12.3, 22.93], [1.37, 15.56, 23.03], [3.6, 17.0, 23.57], [3.58, 10.95, 23.49], [3.76, 13.93, 23.44], [4.49, 9.29, 23.92], [4.59, 15.52, 24.38], [0.03, 12.34, 24.4], [3.08, 13.56, 26.61], [0.66, 10.27, 25.33], [0.91, 17.22, 25.34], [1.95, 2.26, 41.13], [4.39, 18.13, 40.55], [0.84, 15.9, 40.17], [1.98, 0.04, 39.39], [3.21, 16.46, 38.78], [4.33, 0.62, 38.04], [0.81, 17.04, 37.75], [1.92, 1.14, 36.79], [3.17, 17.6, 36.45], [0.8, 15.71, 35.57], [0.84, 18.19, 35.22], [3.15, 16.3, 34.3], [3.12, 0.17, 34.0], [0.76, 16.87, 33.08], [0.81, 0.76, 32.73], [3.12, 17.47, 31.83], [3.17, 1.38, 31.51], [0.81, 18.02, 30.54], [1.97, 15.87, 30.22], [3.08, 0.0, 29.51], [4.33, 16.4, 28.91], [0.82, 0.6, 28.13], [1.45, 16.97, 26.93], [3.32, 18.38, 27.2], [3.12, 16.21, 41.13], [0.89, 13.48, 40.55], [2.0, 11.25, 40.17], [3.15, 13.99, 39.39], [4.38, 11.81, 38.78], [0.83, 14.57, 38.04], [1.98, 12.39, 37.75], [3.09, 15.09, 36.79], [4.33, 12.95, 36.45], [1.96, 11.06, 35.57], [2.01, 13.54, 35.22], [4.31, 11.65, 34.3], [4.29, 14.12, 34.0], [1.93, 12.22, 33.08], [1.97, 14.71, 32.73], [4.28, 12.83, 31.84], [4.36, 15.32, 31.47], [1.97, 13.39, 30.54], [3.08, 11.17, 30.34], [4.28, 13.92, 29.41], [0.8, 11.71, 28.96], [1.92, 14.57, 28.08], [3.1, 12.33, 27.9], [4.37, 14.7, 26.94], [4.28, 11.56, 41.13], [2.05, 8.83, 40.55], [3.17, 6.6, 40.17], [4.31, 9.34, 39.39], [0.88, 7.16, 38.78], [2.0, 9.92, 38.04], [3.15, 7.74, 37.75], [4.26, 10.44, 36.79], [0.83, 8.3, 36.45], [3.13, 6.42, 35.57], [3.17, 8.9, 35.22], [0.81, 7.01, 34.3], [0.79, 9.47, 34.0], [3.09, 7.57, 33.08], [3.14, 10.06, 32.73], [0.77, 8.16, 31.87], [0.83, 10.67, 31.51], [3.1, 8.72, 30.58], [4.27, 6.57, 30.29], [0.69, 9.26, 29.55], [2.0, 7.17, 28.84], [3.08, 9.84, 28.14], [4.37, 7.72, 27.85], [0.71, 9.84, 26.88], [0.78, 6.91, 41.13], [3.22, 4.18, 40.55], [4.34, 1.95, 40.17], [0.81, 4.69, 39.39], [2.04, 2.51, 38.78], [3.17, 5.27, 38.04], [4.31, 3.09, 37.75], [0.76, 5.79, 36.79], [2.0, 3.65, 36.45], [4.3, 1.77, 35.57], [4.34, 4.25, 35.22], [1.98, 2.36, 34.3], [1.96, 4.82, 34.0], [4.26, 2.92, 33.08], [4.31, 5.41, 32.73], [1.94, 3.54, 31.83], [1.99, 6.03, 31.52], [4.3, 4.1, 30.55], [0.73, 1.9, 30.3], [1.94, 4.7, 29.48], [3.09, 2.48, 28.91], [4.22, 5.3, 28.14], [0.68, 3.15, 27.97], [1.99, 5.06, 26.94]], "relaxed_positions_A": [[2.95, 6.35, 6.87], [2.94, 2.95, 6.87], [3.11, 0.0, 7.03], [2.57, 4.65, 7.71], [2.39, 1.57, 8.02], [2.39, 7.73, 8.02], [1.29, 18.6, 8.73], [1.24, 3.0, 8.81], [1.24, 6.3, 8.81], [3.66, 7.72, 9.48], [3.67, 1.58, 9.48], [3.71, 4.65, 9.44], [0.03, 0.0, 10.37], [4.65, 6.2, 10.32], [4.65, 3.1, 10.32], [0.89, 4.65, 11.19], [0.94, 1.61, 11.24], [0.95, 7.69, 11.24], [3.27, 6.25, 11.75], [3.27, 3.05, 11.75], [3.23, 0.0, 11.79], [2.33, 4.65, 12.67], [2.33, 1.56, 12.67], [2.33, 7.74, 12.67], [1.45, 0.0, 13.55], [1.4, 3.04, 13.6], [1.4, 6.26, 13.6], [3.74, 7.69, 14.07], [3.74, 1.61, 14.07], [3.78, 4.65, 14.12], [0.0, 0.0, 15.0], [0.0, 6.21, 15.0], [0.0, 3.09, 15.0], [0.88, 4.65, 15.89], [0.93, 1.61, 15.93], [0.93, 7.69, 15.93], [3.26, 6.26, 16.41], [3.26, 3.04, 16.41], [3.22, 0.0, 16.45], [2.33, 4.65, 17.34], [2.33, 1.56, 17.34], [2.33, 7.74, 17.34], [1.45, 0.0, 18.22], [1.4, 3.04, 18.27], [1.4, 6.26, 18.27], [3.74, 7.69, 18.74], [3.74, 1.61, 18.74], [3.78, 4.65, 18.79], [0.0, 0.0, 19.67], [0.0, 6.21, 19.67], [0.0, 3.09, 19.67], [0.89, 4.65, 20.57], [0.94, 1.62, 20.63], [0.94, 7.69, 20.58], [3.29, 6.23, 21.12], [3.32, 3.06, 21.16], [3.24, 18.59, 21.18], [2.36, 4.66, 22.07], [2.36, 1.57, 22.03], [2.33, 7.73, 21.97], [1.42, 0.03, 22.92], [1.47, 3.04, 23.01], [1.38, 6.28, 22.92], [3.59, 7.69, 23.48], [3.69, 1.59, 23.57], [3.97, 4.66, 23.72], [4.59, 18.58, 24.25], [0.16, 6.29, 24.5], [0.15, 3.05, 24.5], [1.59, 4.92, 25.32], [1.78, 2.08, 27.26], [1.98, 8.7, 27.07], [2.95, 15.65, 6.87], [2.94, 12.25, 6.87], [3.11, 9.3, 7.03], [2.57, 13.95, 7.71], [2.39, 10.86, 8.02], [2.39, 17.03, 8.02], [1.29, 9.3, 8.73], [1.24, 12.3, 8.81], [1.24, 15.59, 8.81], [3.66, 17.02, 9.48], [3.67, 10.88, 9.48], [3.71, 13.95, 9.44], [0.03, 9.3, 10.37], [4.65, 15.5, 10.32], [4.65, 12.4, 10.32], [0.89, 13.95, 11.19], [0.94, 10.91, 11.24], [0.95, 16.99, 11.24], [3.27, 15.55, 11.75], [3.27, 12.35, 11.75], [3.23, 9.3, 11.79], [2.33, 13.95, 12.67], [2.33, 10.86, 12.67], [2.33, 17.04, 12.67], [1.45, 9.3, 13.55], [1.4, 12.34, 13.6], [1.4, 15.56, 13.6], [3.74, 16.99, 14.07], [3.74, 10.91, 14.07], [3.78, 13.95, 14.12], [0.0, 9.3, 15.0], [0.0, 15.51, 15.0], [0.0, 12.39, 15.0], [0.88, 13.95, 15.89], [0.93, 10.91, 15.93], [0.93, 16.99, 15.93], [3.26, 15.56, 16.41], [3.26, 12.34, 16.41], [3.22, 9.3, 16.45], [2.33, 13.95, 17.34], [2.33, 10.86, 17.34], [2.33, 17.04, 17.34], [1.45, 9.3, 18.22], [1.4, 12.34, 18.27], [1.4, 15.56, 18.27], [3.74, 16.99, 18.74], [3.74, 10.91, 18.74], [3.78, 13.95, 18.79], [0.0, 9.3, 19.67], [0.0, 15.51, 19.67], [0.0, 12.39, 19.67], [0.88, 13.95, 20.58], [0.92, 10.9, 20.59], [0.9, 17.0, 20.63], [3.26, 15.58, 21.12], [3.26, 12.34, 21.07], [3.26, 9.31, 21.14], [2.34, 13.95, 22.0], [2.31, 10.86, 21.96], [2.29, 17.04, 22.02], [1.41, 9.29, 22.81], [1.36, 12.29, 22.93], [1.37, 15.57, 23.02], [3.62, 17.02, 23.51], [3.6, 10.93, 23.48], [3.77, 13.9, 23.42], [4.49, 9.27, 23.98], [4.57, 15.52, 24.37], [0.02, 12.34, 24.38], [3.13, 13.54, 26.6], [0.66, 10.24, 25.38], [0.9, 17.23, 25.33], [1.96, 2.25, 41.2], [4.39, 18.12, 40.62], [0.84, 15.89, 40.24], [1.98, 0.03, 39.46], [3.22, 16.45, 38.85], [4.34, 0.61, 38.11], [0.82, 17.02, 37.82], [1.93, 1.13, 36.86], [3.17, 17.59, 36.52], [0.8, 15.7, 35.64], [0.85, 18.18, 35.28], [3.15, 16.29, 34.37], [3.13, 0.15, 34.07], [0.77, 16.86, 33.15], [0.81, 0.75, 32.8], [3.1, 17.45, 31.9], [3.16, 1.35, 31.56], [0.79, 18.01, 30.61], [1.97, 15.87, 30.25], [3.05, -0.03, 29.55], [4.33, 16.41, 28.96], [0.8, 0.61, 28.19], [1.38, 17.0, 26.94], [3.33, 18.3, 27.24], [3.12, 16.2, 41.2], [0.89, 13.47, 40.62], [2.01, 11.24, 40.24], [3.15, 13.98, 39.46], [4.38, 11.8, 38.85], [0.84, 14.55, 38.11], [1.98, 12.37, 37.82], [3.1, 15.07, 36.86], [4.34, 12.94, 36.52], [1.97, 11.05, 35.64], [2.01, 13.53, 35.28], [4.32, 11.64, 34.37], [4.3, 14.1, 34.07], [1.93, 12.21, 33.15], [1.98, 14.7, 32.8], [4.27, 12.81, 31.9], [4.35, 15.3, 31.51], [1.95, 13.4, 30.6], [3.09, 11.2, 30.35], [4.3, 13.91, 29.44], [0.8, 11.72, 28.98], [1.97, 14.6, 28.11], [3.08, 12.33, 27.89], [4.44, 14.6, 27.01], [4.29, 11.55, 41.2], [2.06, 8.82, 40.62], [3.18, 6.59, 40.24], [4.32, 9.33, 39.46], [0.88, 7.15, 38.85], [2.0, 9.9, 38.11], [3.15, 7.72, 37.82], [4.26, 10.43, 36.86], [0.84, 8.29, 36.52], [3.14, 6.4, 35.64], [3.18, 8.88, 35.28], [0.82, 6.99, 34.37], [0.8, 9.45, 34.07], [3.1, 7.56, 33.15], [3.14, 10.05, 32.8], [0.76, 8.15, 31.93], [0.83, 10.66, 31.58], [3.12, 8.71, 30.62], [4.28, 6.54, 30.33], [0.71, 9.28, 29.61], [1.99, 7.17, 28.84], [3.12, 9.85, 28.19], [4.37, 7.71, 27.98], [0.74, 9.85, 26.95], [0.79, 6.9, 41.2], [3.22, 4.17, 40.62], [4.34, 1.94, 40.24], [0.82, 4.68, 39.46], [2.05, 2.5, 38.85], [3.17, 5.26, 38.11], [4.32, 3.07, 37.82], [0.76, 5.78, 36.86], [2.01, 3.64, 36.52], [4.3, 1.75, 35.64], [4.35, 4.23, 35.28], [1.98, 2.34, 34.37], [1.96, 4.8, 34.07], [4.27, 2.91, 33.15], [4.31, 5.4, 32.8], [1.93, 3.52, 31.9], [1.99, 6.0, 31.56], [4.29, 4.06, 30.59], [0.78, 1.9, 30.35], [1.93, 4.65, 29.48], [3.1, 2.42, 28.9], [4.23, 5.29, 28.15], [0.65, 3.16, 27.9], [1.97, 5.09, 26.94]], "largest_force_eV_per_A": 0.031}, "notes_on_the_results": {"warnings": ["The Fermi level has reached r²SCAN's own conduction band, whose carriers hold it back, so the barriers are less sure. The edges are read just behind the relaxed atoms.", "A negative barrier's size isn't reliable, since the edges were corrected after the charge had settled, and the k-mesh misses the band's extremum. It means that there is little or no barrier, and that the other is about the gap.", "The joined cell has rearranged, moving an atom of O in ZnSb₂O₆ by 2.7 Å and an atom of Si in TiSi₂ by 1.6 Å, and another search could end elsewhere.", "The crystals have begun to react or mix, and the values include that. These atoms have lost at least half of their shortest bonds to their own crystal, and are bonded to the other: 2 O of ZnSb₂O₆ (from Zn to Si) and 1 O of ZnSb₂O₆ (from Sb to Si)."]}, "run_times": ["structure search with the learned potential PET-MAD and D3 (240 atoms): 688 s on 16 vCPUs (AMD EPYC).", "r²SCAN+rVV10 potentials and edges of a bulk crystal in our DFT code (18 atoms): 7 s on 16 vCPUs (AMD EPYC).", "HSE06 band edges of a bulk crystal in our DFT code (18 atoms): 8 s on 16 vCPUs (AMD EPYC).", "r²SCAN+rVV10 relaxation of a slab in our DFT code, 3 runs (96 to 240 atoms): 163 to 1,929 s each on 16 vCPUs (AMD EPYC).", "r²SCAN+rVV10 single point of a slab in our DFT code (240 atoms): 310 s on 60 vCPUs (AMD EPYC).", "r²SCAN+rVV10 single point of a slab in our DFT code, 2 runs (96 to 144 atoms): 116 to 202 s each on 16 vCPUs (AMD EPYC)."]}